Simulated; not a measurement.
{"material": "Pnma TiSi(001) on I4/mmm Bi₂O₂Se(112)", "family": "metals on semiconductors and insulators", "design": {"substrate": "Bi2O2Se", "film": "TiSi", "fit": 1}, "method": "One abrupt interface between two stoichiometric slabs in vacuum, at 0 K, with the film strained to the substrate. Indices are on the axes of each space group's standard setting. Each crystal was relaxed beforehand in r²SCAN+rVV10 in VASP. The learned potential PET-MAD ranked its faces and endings, and with D3 chose the arrangement, and but for magnetic metals and some other magnets set the film's thinning and inner displacements and each slab's far face, which DFT holds as they are. r²SCAN+rVV10 in our DFT code (PAW, 480 eV, dipole correction) relaxed up to 6 Å on each side of the interface, and the same atoms of each slab alone, for up to three pairs of endings. The values are those of the pair with the highest work of separation less the cost of its two cuts, which is the potential's less what the bare slabs gain in DFT. Band edges are those of the unstrained bulk crystals in HSE06, plus any spin–orbit shift, lined up by the atoms' potentials in each slab's middle, and followed to the interface along any field there. The spin–orbit shifts of Bi₂O₂Se are HSE06's own, on that build. They're how far the whole zone's edges move, against the mean potential, when the coupling is turned on.", "check_against_measurements": {"summary": "The barriers were compared with published measurements on 249 pairs, whatever face was measured and with a pair's two barriers related by its measured gap, and were 0.45 eV off for electrons and 0.53 for holes (root mean square), with the largest misses on wide gaps. Their differences between two substrates under one metal beat predicting none, though for electrons only narrowly without the gaps of over 5 eV, but those between two metals on one substrate didn't: they were 0.44 eV off against 0.38, though 70% of those measured at 0.2 eV or more had the right sign. The works were compared with those of 62 pairs, mostly from liquid drops on ceramics or glass and then raised by 28% (the median by which the solid metals' calculated surface energies exceed their liquids' measured surface tensions), and were 0.76 J/m² too high on average, most of all on nitrides, SiC and diamond, and their differences were worse than predicting none (1.04 against 0.54 J/m²). The dipole is unchecked. Where two metals' barriers were calculated to differ by 0.65 eV or more, the measured difference was typically a third of that, so a ranking of metals is the calculation's, and may not hold in real contacts. The 25 electron barriers that were calculated at 0.6 eV or less, with 1.5 eV or more for holes, were 0.5 eV too low on average. About a fifth of the library was added after this comparison: most of its magnets, ordered alloys and semimetals, every crystal of over 24 atoms, and those with Pr, Nd or a noble gas. Eleven electron barriers with those metals, seven of them Cr's, were then 0.77 eV off, or 0.43 without Cr on BN, which was 2.2 eV too low. Three more were stopped unfinished.", "properties": {"electron barrier": {"bar": "missed, with an error in a change of substrate of 0.63 eV, against a bar of 0.40 and 1.31 for predicting no change", "least_change_taken_as_resolved": "0.65 eV"}, "hole barrier": {"bar": "missed, with an error in a change of substrate of 0.80 eV, against a bar of 0.40 and 1.71 for predicting no change", "least_change_taken_as_resolved": "0.8 eV"}}, "failed": {"a barrier's change between two metals on one substrate": "an error of 0.44 eV, against a bar of 0.40 and 0.38 for predicting no change", "work of separation": "an error in a change of 1.04 J/m², against a bar of 0.45 and 0.54 for predicting no change"}}, "known_limit": "Against measurements of liquid metals on crystals with a gap, this method's works of separation did worse than predicting no change. They are those of ideal, clean faces, and can be many times the measured ones, above all on diamond, SiC and nitrides. Our DFT code often warns that a k-mesh, which is shifted off Γ, lacks the crystal's symmetry. For 107 bulk crystals with that warning, the HSE06 gaps were within 0.1 eV of VASP's. Its effect on the slabs is untested.", "warnings": ["Nothing tests how far the two crystals would react in time, or whether this interface could be grown. Other faces, endings or oxygen contents can give very different values."], "caution": "Some of these results are doubtful; see the notes after them.", "substrate": {"formula": "Bi2O2Se", "space_group": "I4/mmm", "lattice_lengths_A": [3.884, 3.884, 12.224], "face": "(112)", "cells_in_the_ending": 1, "outer_planes_before_relaxing": "Bi, O₂Se at 0.7 Å, Bi at 1.5 Å, Bi at 2.5 Å", "on_the_relaxed_bare_face": "each element's outermost atom lies at a depth of 0.0 Å for Bi, 0.3 Å for O and 0.4 Å for Se", "hse06_gap_eV": 0.86, "r2scan_rvv10_gap_without_spin_orbit_coupling_eV": 0.85, "spin_orbit_coupling_included": true, "bare_ionisation_energy_eV": 5.27, "bare_electron_affinity_eV": 4.41}, "film": {"formula": "TiSi", "space_group": "Pnma", "lattice_lengths_A": [6.5, 3.627, 4.988], "face": "(001)", "cells_in_the_ending": 1, "outer_planes_before_relaxing": "TiSi, TiSi at 1.2 Å, TiSi at 2.5 Å", "on_the_relaxed_bare_face": "each element's outermost atom lies at a depth of 0.0 Å for Si and 0.1 Å for Ti", "note": "The lattice lengths are the unstrained crystal's, and the bare levels the strained film's.", "bare_work_function_eV": 4.02}, "fit": "3 cells of TiSi(001) on 2 of Bi₂O₂Se(112), with [100] along [11-1], in 73.6 Å² and 150 atoms; the film is strained by +3.1% and +1.0% in the plane and −0.8% along its normal", "values": {"electron_barrier_eV": null, "hole_barrier_eV": null, "work_of_separation_J_per_m2": 1.6, "shortest_distance_across_A": 1.9, "interface_dipole_eV": null}, "standard_errors": {"electron_barrier_eV": null, "hole_barrier_eV": null, "interface_dipole_eV": null}, "definitions": {"electron_barrier_eV": "The substrate's conduction edge less the Fermi level.", "hole_barrier_eV": "The Fermi level less the substrate's valence edge.", "work_of_separation_J_per_m2": "The energy to part the interface into two relaxed slabs, with the film still strained.", "shortest_distance_across_A": "The shortest distance between an atom of the substrate and one of the film.", "interface_dipole_eV": "How far joining raises the film's levels against the substrate's, from where a common vacuum level puts them.", "standard_errors": "Rough allowances for tied endings, a field in a slab, charge in r²SCAN's bands or a semimetal's gap on the k-mesh. They aren't statistical, and leave out the method's own error."}, "search": ["the learned potential PET-MAD, with D3's dispersion, relaxed 32 placings, and has a work of separation of 1.78 J/m² for this one", "Bi₂O₂Se ends, before relaxing and in one cell of its face, in Bi, O₂Se at 0.7 Å, Bi at 1.5 Å, Bi at 2.5 Å", "TiSi ends, before relaxing and in one cell of its face, in TiSi, TiSi at 1.2 Å, TiSi at 2.5 Å"], "other_endings": [], "bonding": "shortest distance across 1.90 Å (Ti–O, the film's atom first); contacts within 1.17 times their covalent radii and 0.7 Å of both atoms' shortest: Ti–O 5.4 per nm² at 1.90–2.01 Å, Si–Se 2.7 per nm² at 2.42–2.45 Å, Si–Bi 4.1 per nm² at 2.71–2.99 Å, Ti–Se 1.4 per nm² at 2.75 Å, Ti–Bi 2.7 per nm² at 2.89–2.91 Å", "structure": {"cell_A": [[0.0, 6.701, 0.0], [-10.987, 0.0, 0.0], [0.0, 0.0, 48.0]], "symbols": "Bi O O Se Bi Bi O O Se Bi Bi O O Se Bi Bi O O Se Bi Bi O O Se Bi Bi O O Se Bi Bi O O Se Bi Bi O O Se Bi Bi O O Se Bi Bi O O Se Bi Bi O O Se Bi Bi O O Se Bi Bi O O Se Bi Bi O O Se Bi Bi O O Se Bi Bi O O Se Bi Bi O O Se Bi Bi O O Se Bi Ti Si Si Ti Ti Si Si Ti Ti Si Si Ti Ti Si Si Ti Ti Si Si Ti Ti Si Si Ti Ti Si Si Ti Ti Si Si Ti Ti Si Si Ti Ti Si Si Ti Ti Si Si Ti Ti Si Si Ti Ti Si Si Ti Ti Si Si Ti Ti Si Si Ti", "substrate_atoms": 90, "positions_from_the_learned_potential_A": [[-2.75, 0.8, 7.31], [-1.44, 5.79, 7.64], [-4.06, 5.79, 7.64], [-0.01, 2.23, 7.67], [-2.75, 4.15, 8.28], [-0.0, 6.31, 9.23], [-4.1, 4.52, 10.05], [-1.4, 4.52, 10.05], [-2.75, 1.18, 10.03], [-10.99, 2.85, 10.73], [-2.75, 5.12, 11.83], [-1.37, 3.41, 12.56], [-4.12, 3.41, 12.56], [-0.0, 0.05, 12.56], [-2.75, 1.69, 13.3], [-0.0, 3.99, 14.33], [-4.12, 2.28, 15.07], [-1.37, 2.28, 15.07], [-2.75, 5.63, 15.07], [-0.0, 0.57, 15.8], [-2.75, 2.87, 16.84], [-1.37, 1.15, 17.57], [-4.12, 1.15, 17.57], [-0.0, 4.5, 17.57], [-2.75, 6.14, 18.31], [-0.0, 1.74, 19.34], [-4.12, 0.03, 20.08], [-1.37, 0.03, 20.08], [-2.75, 3.38, 20.08], [0.0, 5.01, 20.81], [-2.75, 0.61, 21.85], [-1.37, 5.6, 22.58], [-4.12, 5.6, 22.58], [0.0, 2.25, 22.58], [-2.71, 3.86, 23.31], [-10.92, 6.28, 24.22], [-4.05, 4.55, 25.14], [-1.33, 4.51, 25.06], [-2.84, 1.24, 25.05], [-10.97, 2.93, 25.96], [-2.61, 5.25, 26.8], [-1.09, 3.84, 27.65], [-3.99, 3.75, 27.83], [-5.55, 0.1, 27.44], [-2.46, 1.46, 28.55], [-8.24, 0.8, 7.31], [-6.93, 5.79, 7.64], [-9.55, 5.79, 7.64], [-5.5, 2.23, 7.67], [-8.24, 4.15, 8.28], [-5.5, 6.31, 9.23], [-9.59, 4.52, 10.05], [-6.89, 4.52, 10.05], [-8.24, 1.18, 10.03], [-5.49, 2.85, 10.73], [-8.24, 5.12, 11.83], [-6.87, 3.41, 12.56], [-9.61, 3.41, 12.56], [-5.49, 0.05, 12.56], [-8.24, 1.69, 13.3], [-5.49, 3.99, 14.33], [-9.61, 2.28, 15.07], [-6.87, 2.28, 15.07], [-8.24, 5.63, 15.07], [-5.49, 0.57, 15.8], [-8.24, 2.87, 16.84], [-6.87, 1.15, 17.57], [-9.61, 1.15, 17.57], [-5.49, 4.5, 17.57], [-8.24, 6.14, 18.31], [-5.49, 1.74, 19.34], [-9.61, 0.03, 20.08], [-6.87, 0.03, 20.08], [-8.24, 3.38, 20.08], [-5.49, 5.01, 20.81], [-8.24, 0.61, 21.85], [-6.87, 5.6, 22.58], [-9.61, 5.6, 22.58], [-5.49, 2.25, 22.58], [-8.15, 3.83, 23.3], [-5.47, 6.3, 24.27], [-9.63, 4.48, 25.11], [-6.82, 4.43, 25.13], [-8.26, 1.07, 24.98], [-5.26, 2.98, 26.1], [-8.19, 5.11, 26.75], [-6.87, 3.6, 27.93], [-9.64, 3.45, 27.77], [-10.58, 6.66, 28.23], [-7.99, 1.55, 28.21], [-0.04, 0.9, 40.6], [-1.87, 2.61, 40.69], [-1.88, 5.88, 39.79], [-0.04, 3.99, 39.57], [-1.87, 1.6, 38.28], [-0.04, 6.44, 38.25], [-0.04, 3.11, 37.19], [-1.87, 4.96, 37.15], [-0.04, 0.68, 35.86], [-1.87, 2.54, 35.77], [-1.87, 5.89, 34.75], [-0.04, 4.04, 34.66], [-1.87, 1.63, 33.36], [-0.04, 6.49, 33.27], [-0.01, 3.12, 32.27], [-1.87, 4.96, 32.25], [-0.08, 0.62, 30.81], [-1.85, 2.65, 30.88], [-2.03, 5.75, 29.89], [-10.87, 4.11, 29.19], [-3.71, 0.9, 40.6], [-5.54, 2.61, 40.69], [-5.54, 5.88, 39.79], [-3.71, 3.99, 39.57], [-5.54, 1.6, 38.28], [-3.71, 6.44, 38.25], [-3.7, 3.11, 37.19], [-5.54, 4.96, 37.15], [-3.7, 0.68, 35.86], [-5.54, 2.54, 35.77], [-5.54, 5.89, 34.75], [-3.7, 4.04, 34.68], [-5.54, 1.61, 33.41], [-3.7, 6.46, 33.36], [-3.73, 3.12, 32.31], [-5.54, 4.97, 32.23], [-3.7, 0.65, 31.05], [-5.52, 2.45, 30.83], [-5.51, 6.1, 29.76], [-3.89, 4.05, 29.72], [-7.37, 0.9, 40.6], [-9.2, 2.61, 40.69], [-9.2, 5.88, 39.79], [-7.37, 3.99, 39.57], [-9.2, 1.6, 38.28], [-7.37, 6.44, 38.25], [-7.37, 3.11, 37.19], [-9.2, 4.96, 37.15], [-7.37, 0.68, 35.86], [-9.2, 2.54, 35.77], [-9.2, 5.89, 34.75], [-7.37, 4.04, 34.67], [-9.19, 1.64, 33.37], [-7.37, 6.46, 33.34], [-7.35, 3.12, 32.3], [-9.2, 4.98, 32.19], [-7.36, 0.69, 31.03], [-9.2, 2.57, 30.8], [-8.95, 5.87, 29.85], [-7.15, 4.08, 29.78]], "relaxed_positions_A": [[-2.75, 0.8, 7.31], [-1.44, 5.79, 7.64], [-4.06, 5.79, 7.64], [-0.01, 2.23, 7.67], [-2.75, 4.15, 8.28], [-0.0, 6.31, 9.23], [-4.1, 4.52, 10.05], [-1.4, 4.52, 10.05], [-2.75, 1.18, 10.03], [-10.99, 2.85, 10.73], [-2.75, 5.12, 11.83], [-1.37, 3.41, 12.56], [-4.12, 3.41, 12.56], [0.0, 0.05, 12.56], [-2.75, 1.69, 13.3], [0.0, 3.99, 14.33], [-4.12, 2.28, 15.07], [-1.37, 2.28, 15.07], [-2.75, 5.63, 15.07], [0.0, 0.57, 15.8], [-2.75, 2.87, 16.84], [-1.37, 1.15, 17.57], [-4.12, 1.15, 17.57], [0.0, 4.5, 17.57], [-2.75, 6.14, 18.31], [0.0, 1.74, 19.34], [-4.12, 0.03, 20.08], [-1.37, 0.03, 20.08], [-2.75, 3.38, 20.08], [0.0, 5.01, 20.81], [-2.75, 0.61, 21.85], [-1.37, 5.6, 22.58], [-4.12, 5.6, 22.58], [0.0, 2.25, 22.58], [-2.72, 3.87, 23.38], [-10.93, 6.3, 24.21], [-4.06, 4.54, 25.14], [-1.31, 4.48, 25.07], [-2.82, 1.21, 25.02], [-10.95, 2.94, 26.0], [-2.59, 5.24, 26.84], [-1.11, 3.81, 27.66], [-4.0, 3.79, 27.85], [-5.49, 0.05, 27.48], [-2.49, 1.46, 28.58], [-8.24, 0.8, 7.31], [-6.93, 5.79, 7.64], [-9.55, 5.79, 7.64], [-5.5, 2.23, 7.67], [-8.24, 4.15, 8.28], [-5.5, 6.31, 9.23], [-9.59, 4.52, 10.05], [-6.89, 4.52, 10.05], [-8.24, 1.18, 10.03], [-5.49, 2.85, 10.73], [-8.24, 5.12, 11.83], [-6.87, 3.41, 12.56], [-9.61, 3.41, 12.56], [-5.49, 0.05, 12.56], [-8.24, 1.69, 13.3], [-5.49, 3.99, 14.33], [-9.61, 2.28, 15.07], [-6.87, 2.28, 15.07], [-8.24, 5.63, 15.07], [-5.49, 0.57, 15.8], [-8.24, 2.87, 16.84], [-6.87, 1.15, 17.57], [-9.61, 1.15, 17.57], [-5.49, 4.5, 17.57], [-8.24, 6.14, 18.31], [-5.49, 1.74, 19.34], [-9.61, 0.03, 20.08], [-6.87, 0.03, 20.08], [-8.24, 3.38, 20.08], [-5.49, 5.01, 20.81], [-8.24, 0.61, 21.85], [-6.87, 5.6, 22.58], [-9.61, 5.6, 22.58], [-5.49, 2.25, 22.58], [-8.15, 3.85, 23.35], [-5.46, 6.34, 24.27], [-9.61, 4.48, 25.11], [-6.83, 4.43, 25.15], [-8.26, 1.05, 24.94], [-5.29, 3.04, 26.14], [-8.22, 5.14, 26.76], [-6.86, 3.67, 27.96], [-9.64, 3.56, 27.76], [-10.61, 6.74, 28.23], [-7.9, 1.5, 28.3], [-0.07, 0.94, 40.65], [-1.9, 2.65, 40.75], [-1.9, 5.92, 39.84], [-0.07, 4.03, 39.63], [-1.9, 1.64, 38.34], [-0.07, 6.48, 38.31], [-0.07, 3.15, 37.25], [-1.9, 5.0, 37.2], [-0.07, 0.72, 35.92], [-1.9, 2.58, 35.83], [-1.9, 5.93, 34.8], [-0.06, 4.08, 34.72], [-1.89, 1.65, 33.4], [-0.07, 6.51, 33.32], [-0.04, 3.17, 32.32], [-1.92, 5.0, 32.3], [-0.09, 0.66, 30.87], [-1.86, 2.71, 30.9], [-2.0, 5.79, 29.91], [-10.88, 4.16, 29.22], [-3.73, 0.94, 40.65], [-5.56, 2.65, 40.75], [-5.56, 5.92, 39.84], [-3.73, 4.03, 39.63], [-5.56, 1.64, 38.34], [-3.73, 6.48, 38.31], [-3.73, 3.15, 37.25], [-5.56, 5.0, 37.2], [-3.73, 0.72, 35.92], [-5.56, 2.58, 35.83], [-5.56, 5.93, 34.8], [-3.73, 4.08, 34.74], [-5.56, 1.65, 33.46], [-3.73, 6.49, 33.4], [-3.75, 3.15, 32.36], [-5.56, 5.0, 32.29], [-3.7, 0.7, 31.1], [-5.53, 2.53, 30.88], [-5.51, 6.13, 29.82], [-3.87, 4.09, 29.75], [-7.4, 0.94, 40.65], [-9.23, 2.65, 40.75], [-9.23, 5.92, 39.84], [-7.4, 4.03, 39.63], [-9.23, 1.64, 38.34], [-7.39, 6.48, 38.31], [-7.39, 3.15, 37.25], [-9.22, 5.0, 37.2], [-7.39, 0.72, 35.92], [-9.22, 2.58, 35.83], [-9.22, 5.93, 34.8], [-7.39, 4.08, 34.72], [-9.23, 1.67, 33.41], [-7.4, 6.5, 33.37], [-7.38, 3.15, 32.33], [-9.23, 5.01, 32.25], [-7.38, 0.73, 31.05], [-9.24, 2.64, 30.83], [-9.01, 5.93, 29.89], [-7.2, 4.11, 29.78]], "largest_force_eV_per_A": 0.035}, "notes_on_the_results": {"warnings": ["The Fermi level has reached r²SCAN's own conduction band, whose carriers hold it back, so the barriers are less sure. The edges are read just behind the relaxed atoms.", "The comparison with measurements had no search of the whole zone, and took every spin–orbit shift from r²SCAN, so it doesn't test how the edges of Bi₂O₂Se are found here."], "why_null": "Values of electron_barrier_eV, hole_barrier_eV and interface_dipole_eV that aren't known to be sound are left out."}, "run_times": ["structure search with the learned potential PET-MAD and D3 (150 atoms): 431 s on 16 vCPUs (AMD EPYC).", "r²SCAN+rVV10 potentials and edges of a bulk crystal in our DFT code (5 atoms): 5 s on 16 vCPUs (AMD EPYC).", "HSE06 band edges of a bulk crystal in our DFT code (5 atoms): 6 s on 16 vCPUs (AMD EPYC).", "r²SCAN+rVV10 relaxation of a slab in our DFT code, 3 runs (60 to 150 atoms): 62 to 476 s each on 16 vCPUs (AMD EPYC).", "r²SCAN+rVV10 single point of a slab in our DFT code (150 atoms): 345 s on 60 vCPUs (Intel Xeon).", "r²SCAN+rVV10 single point of a slab in our DFT code, 2 runs (60 to 90 atoms): 66 to 244 s each on 16 vCPUs (AMD EPYC).", "HSE06 band edges of Bi₂O₂Se, at listed points and over the zone, in our DFT code (5 atoms): 14 s on 16 vCPUs (AMD EPYC).", "HSE06 band edges of Bi₂O₂Se over the zone, without and with spin–orbit coupling, each started from r²SCAN, in our DFT code (5 atoms): 34 s on 16 vCPUs (Intel Xeon)."]}